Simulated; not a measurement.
{"series": "Diffusion of the host's own atoms along the Σ11 (332)[1-10] symmetric tilt boundary of metals", "what_changes": "the host", "about": "These values are gathered from the members' own records, and the series may have further members that aren't given here. A pair of members is compared in the methods that have both. The methods disagree on it if two put it in opposite orders, each by more than any stated margin, and it's otherwise too close to tell if one is within that margin. Signs are counted likewise. A percentage is null where the mean size is within the margin. Agreement between methods doesn't show that they're right.", "quantities": [{"quantity": "activation energy in the easiest direction, in eV", "methods_and_checks": ["r²SCAN forms and saddles in the DFT code, from a learned potential's search, with the other methods as single points on those structures, scaled to their own lattices. They're at 0 K, with one defect in a small periodic cell. Each activation energy counts from the lowest state in its own cell, so a boundary that binds the mover can have a higher one than the crystal and still carry more. H, B, C, N and O were made to travel only as interstitials. This sort missed its lab check, of activation energies in metals. Differences between guests in one metal were off by 0.41 eV, or 148% of their measured size. Differences between metals' self-diffusion were off by 0.50 eV, or 54% of their measured size. Most guests' measurements are of the triple product, which includes segregation, and were compared with the route's top over the guest in the perfect crystal. The median of three of our higher-energy boundaries stood for a polycrystal. Each was taken in its easiest direction, though a real polycrystal needs the harder ones too."], "members": [{"member": "Al (fcc)", "r²SCAN": 0.93, "PBEsol": 0.81, "RPBE": 0.74}, {"member": "Cu (fcc)", "r²SCAN": 1.15, "PBEsol": 1.19, "RPBE": 0.98}, {"member": "Mo (bcc)", "r²SCAN": 2.64, "PBEsol": 2.6, "RPBE": 2.48}, {"member": "Ta (bcc)", "r²SCAN": 2.28, "PBEsol": 2.2, "RPBE": 2.05}, {"member": "W (bcc)", "r²SCAN": 3.4, "PBEsol": 3.29, "RPBE": 3.11}], "agreement": {"margin": 0.05, "all methods": {"on_each_member's_sign": {"agree": 5, "disagree": 0}, "on_each_pair's_order": {"agree": 10, "disagree": 0}}, "PBEsol against r²SCAN": {"on_each_member's_sign": {"agree": 5, "disagree": 0}, "on_each_pair's_order": {"agree": 10, "disagree": 0}, "mean_difference": -0.062, "mean_absolute_difference_as_percent_of_the_mean_size": 3.7, "mean_absolute_difference_in_changes_between_members_as_percent_of_their_mean_size": 6.1}, "RPBE against r²SCAN": {"on_each_member's_sign": {"agree": 5, "disagree": 0}, "on_each_pair's_order": {"agree": 10, "disagree": 0}, "mean_difference": -0.208, "mean_absolute_difference_as_percent_of_the_mean_size": 10.0, "mean_absolute_difference_in_changes_between_members_as_percent_of_their_mean_size": 5.0}}}, {"quantity": "activation energy in the easiest direction less the perfect crystal's, in eV", "methods_and_checks": ["r²SCAN forms and saddles in the DFT code, from a learned potential's search, with the other methods as single points on those structures, scaled to their own lattices. They're at 0 K, with one defect in a small periodic cell. Each activation energy counts from the lowest state in its own cell, so a boundary that binds the mover can have a higher one than the crystal and still carry more. H, B, C, N and O were made to travel only as interstitials. This sort missed its lab check, of activation energies in metals. Differences between guests in one metal were off by 0.41 eV, or 148% of their measured size. Differences between metals' self-diffusion were off by 0.50 eV, or 54% of their measured size. Most guests' measurements are of the triple product, which includes segregation, and were compared with the route's top over the guest in the perfect crystal. The median of three of our higher-energy boundaries stood for a polycrystal. Each was taken in its easiest direction, though a real polycrystal needs the harder ones too."], "members": [{"member": "Al (fcc)", "r²SCAN": -0.59, "PBEsol": -0.58, "RPBE": -0.51}, {"member": "Cu (fcc)", "r²SCAN": -0.81, "PBEsol": -0.88, "RPBE": -0.71}, {"member": "Mo (bcc)", "r²SCAN": -1.78, "PBEsol": -1.63, "RPBE": -1.47}, {"member": "Ta (bcc)", "r²SCAN": -1.62, "PBEsol": -1.64, "RPBE": -1.53}, {"member": "W (bcc)", "r²SCAN": -2.09, "PBEsol": -1.86, "RPBE": -1.76}], "agreement": {"margin": 0.05, "all methods": {"on_each_member's_sign": {"agree": 5, "disagree": 0}, "on_each_pair's_order": {"agree": 9, "disagree": 1}}, "PBEsol against r²SCAN": {"on_each_member's_sign": {"agree": 5, "disagree": 0}, "on_each_pair's_order": {"agree": 9, "disagree": 0, "too_close_to_tell": 1}, "mean_difference": 0.06, "mean_absolute_difference_as_percent_of_the_mean_size": 7.0, "mean_absolute_difference_in_changes_between_members_as_percent_of_their_mean_size": 19.4}, "RPBE against r²SCAN": {"on_each_member's_sign": {"agree": 5, "disagree": 0}, "on_each_pair's_order": {"agree": 9, "disagree": 1}, "mean_difference": 0.182, "mean_absolute_difference_as_percent_of_the_mean_size": 13.2, "mean_absolute_difference_in_changes_between_members_as_percent_of_their_mean_size": 18.1}}}]}